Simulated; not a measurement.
{"series": "added HX (5.0 per nm²), on amorphous HfO₂ with 6.7 OH per nm²", "what_changes": "the halogen X", "about": "These values are gathered from the members' own records, and the series may have further members that aren't given here. A pair of members is compared in the methods that have both. The methods disagree on it if two put it in opposite orders, each by more than any stated margin, and it's otherwise too close to tell if one is within that margin. Signs are counted likewise. A percentage is null where the mean size is within the margin. Agreement between methods doesn't show that they're right.", "quantities": [{"quantity": "the mean energy of HX(g) → HX(surface, split or whole), in eV", "methods_and_checks": ["r²SCAN+rVV10, on the lowest structures that a search on learned potentials and DFT's relaxations found. A mean or a change counts from the starting surface. RPBE, rev-vdW-DF2 and HSE06 are single points on the r²SCAN+rVV10 structures and lattice, and of those only rev-vdW-DF2 has dispersion. The cell keeps the untreated lattice, so a modified layer can be strained. Energies have no zero-point, thermal or spin–orbit terms, and none is a barrier. These values haven't been checked against measurements."], "members": [{"member": "F", "note": "Back bonds broken in the cell: 6 (4 of them to the starting surface's bridging OH, NHₓ or F). Added atoms that lie beneath a neighbour, other than H on N, O or a halogen: 1. Atoms other than H, N, O, S and halogens that lie over 1.2 Å from the starting places that they best match: 1 Hf (up to 2.0 Å). Still whole: 0 of the 6 HF. New bonds among the surface's own atoms: 3 Hf–O. New bonds to the starting surface's terminal groups aren't counted, though those can take part. Formed, and still on the surface: 4 H₂O (4 bonded to an atom of the surface).", "r²SCAN+rVV10": -1.49, "RPBE": -0.88, "rev-vdW-DF2": -1.3, "HSE06": -1.19}, {"member": "Cl", "note": "Back bonds broken in the cell: 5 (4 of them to the starting surface's bridging OH, NHₓ or F). Added atoms that lie beneath a neighbour, other than H on N, O or a halogen: 0. Still whole: 0 of the 6 HCl. New bonds among the surface's own atoms: 4 Hf–O. Formed, and still on the surface: 4 H₂O (4 bonded to an atom of the surface).", "r²SCAN+rVV10": -1.3, "RPBE": -0.5, "rev-vdW-DF2": -1.1, "HSE06": -0.95}], "agreement": {"margin": 0.03, "all methods": {"on_each_member's_sign": {"agree": 2, "disagree": 0}, "on_each_pair's_order": {"agree": 1, "disagree": 0}}, "RPBE against r²SCAN+rVV10": {"on_each_member's_sign": {"agree": 2, "disagree": 0}, "on_each_pair's_order": {"agree": 1, "disagree": 0}, "mean_difference": 0.705, "mean_absolute_difference_as_percent_of_the_mean_size": 50.5, "mean_absolute_difference_in_changes_between_members_as_percent_of_their_mean_size": 100.0}, "rev-vdW-DF2 against r²SCAN+rVV10": {"on_each_member's_sign": {"agree": 2, "disagree": 0}, "on_each_pair's_order": {"agree": 1, "disagree": 0}, "mean_difference": 0.195, "mean_absolute_difference_as_percent_of_the_mean_size": 14.0, "mean_absolute_difference_in_changes_between_members_as_percent_of_their_mean_size": 5.3}, "HSE06 against r²SCAN+rVV10": {"on_each_member's_sign": {"agree": 2, "disagree": 0}, "on_each_pair's_order": {"agree": 1, "disagree": 0}, "mean_difference": 0.325, "mean_absolute_difference_as_percent_of_the_mean_size": 23.3, "mean_absolute_difference_in_changes_between_members_as_percent_of_their_mean_size": 26.3}}}, {"quantity": "the rise of the vacuum level over the slab's inside, in eV", "methods_and_checks": ["r²SCAN+rVV10, on the lowest structures that a search on learned potentials and DFT's relaxations found. A mean or a change counts from the starting surface. RPBE, rev-vdW-DF2 and HSE06 are single points on the r²SCAN+rVV10 structures and lattice, and of those only rev-vdW-DF2 has dispersion. The cell keeps the untreated lattice, so a modified layer can be strained. Energies have no zero-point, thermal or spin–orbit terms, and none is a barrier. These values haven't been checked against measurements. A rebuilt layer's shift of levels depends on the structure that its search ended in, which all the methods share. In 76 such layers a second search moved it by a mean 22% (0.24 eV) in r²SCAN+rVV10, and by up to 2 eV, with a change of sign. It moved 78 plain overlayers' shifts by a mean 4%, and seven of those by 0.05 to 0.5 eV."], "members": [{"member": "F", "r²SCAN+rVV10": 0.6, "RPBE": 0.57, "rev-vdW-DF2": 0.57, "HSE06": 0.65}, {"member": "Cl", "r²SCAN+rVV10": 1.44, "RPBE": 1.43, "rev-vdW-DF2": 1.38, "HSE06": 1.45}], "agreement": {"margin": 0.03, "all methods": {"on_each_member's_sign": {"agree": 2, "disagree": 0}, "on_each_pair's_order": {"agree": 1, "disagree": 0}}, "RPBE against r²SCAN+rVV10": {"on_each_member's_sign": {"agree": 2, "disagree": 0}, "on_each_pair's_order": {"agree": 1, "disagree": 0}, "mean_difference": -0.02, "mean_absolute_difference_as_percent_of_the_mean_size": 2.0, "mean_absolute_difference_in_changes_between_members_as_percent_of_their_mean_size": 2.4}, "rev-vdW-DF2 against r²SCAN+rVV10": {"on_each_member's_sign": {"agree": 2, "disagree": 0}, "on_each_pair's_order": {"agree": 1, "disagree": 0}, "mean_difference": -0.045, "mean_absolute_difference_as_percent_of_the_mean_size": 4.4, "mean_absolute_difference_in_changes_between_members_as_percent_of_their_mean_size": 3.6}, "HSE06 against r²SCAN+rVV10": {"on_each_member's_sign": {"agree": 2, "disagree": 0}, "on_each_pair's_order": {"agree": 1, "disagree": 0}, "mean_difference": 0.03, "mean_absolute_difference_as_percent_of_the_mean_size": 2.9, "mean_absolute_difference_in_changes_between_members_as_percent_of_their_mean_size": 4.8}}}, {"quantity": "the energy to take off HfX₄(g), in eV", "methods_and_checks": ["r²SCAN+rVV10. Each value is one local removal from the lowest structure that a search found, with ligands from within 5 Å. What stays behind was only relaxed, so a value is an upper bound, and can jump by several eV between members with the atom that was within reach and how well its hole heals. All the methods share those structures, so their agreement doesn't make such a jump a trend in etching. None has been checked against a measurement. RPBE, rev-vdW-DF2 and HSE06 are single points on the r²SCAN+rVV10 structures and lattice, and of those only rev-vdW-DF2 has dispersion. The cell keeps the untreated lattice, so a modified layer can be strained. Energies have no zero-point, thermal or spin–orbit terms, and none is a barrier."], "members": [{"member": "F", "note": "Bonds cut: 2 Hf–F and 4 Hf–O. It had 3 of its 4 ligands, and took 1 from other atoms.", "r²SCAN+rVV10": 3.94, "RPBE": 1.53, "rev-vdW-DF2": 3.17, "HSE06": 2.94}, {"member": "Cl", "note": "Bonds cut: 4 Hf–O and 2 Hf–Cl. It had 3 of its 4 ligands, and took 1 from other atoms.", "r²SCAN+rVV10": 5.19, "RPBE": 1.65, "rev-vdW-DF2": 4.39, "HSE06": 3.68}], "agreement": {"margin": 0.03, "all methods": {"on_each_member's_sign": {"agree": 2, "disagree": 0}, "on_each_pair's_order": {"agree": 1, "disagree": 0}}, "RPBE against r²SCAN+rVV10": {"on_each_member's_sign": {"agree": 2, "disagree": 0}, "on_each_pair's_order": {"agree": 1, "disagree": 0}, "mean_difference": -2.98, "mean_absolute_difference_as_percent_of_the_mean_size": 65.2, "mean_absolute_difference_in_changes_between_members_as_percent_of_their_mean_size": 90.4}, "rev-vdW-DF2 against r²SCAN+rVV10": {"on_each_member's_sign": {"agree": 2, "disagree": 0}, "on_each_pair's_order": {"agree": 1, "disagree": 0}, "mean_difference": -0.785, "mean_absolute_difference_as_percent_of_the_mean_size": 17.2, "mean_absolute_difference_in_changes_between_members_as_percent_of_their_mean_size": 2.4}, "HSE06 against r²SCAN+rVV10": {"on_each_member's_sign": {"agree": 2, "disagree": 0}, "on_each_pair's_order": {"agree": 1, "disagree": 0}, "mean_difference": -1.26, "mean_absolute_difference_as_percent_of_the_mean_size": 27.5, "mean_absolute_difference_in_changes_between_members_as_percent_of_their_mean_size": 40.8}}}, {"quantity": "the energy to take off H₂O(g), in eV", "methods_and_checks": ["r²SCAN+rVV10. Each value is one local removal from the lowest structure that a search found, with ligands from within 5 Å. What stays behind was only relaxed, so a value is an upper bound, and can jump by several eV between members with the atom that was within reach and how well its hole heals. All the methods share those structures, so their agreement doesn't make such a jump a trend in etching. None has been checked against a measurement. RPBE, rev-vdW-DF2 and HSE06 are single points on the r²SCAN+rVV10 structures and lattice, and of those only rev-vdW-DF2 has dispersion. The cell keeps the untreated lattice, so a modified layer can be strained. Energies have no zero-point, thermal or spin–orbit terms, and none is a barrier."], "members": [{"member": "F", "note": "Bonds cut: 1 Hf–O. It had 2 of its 2 ligands already.", "r²SCAN+rVV10": 0.89, "RPBE": 0.15, "rev-vdW-DF2": 0.72, "HSE06": 0.52}, {"member": "Cl", "note": "Bonds cut: 1 Hf–O. It had 2 of its 2 ligands already.", "r²SCAN+rVV10": 0.91, "RPBE": 0.1, "rev-vdW-DF2": 0.73, "HSE06": 0.49}], "agreement": {"margin": 0.03, "all methods": {"on_each_member's_sign": {"agree": 2, "disagree": 0}, "on_each_pair's_order": {"agree": 0, "disagree": 0, "too_close_to_tell": 1}}, "RPBE against r²SCAN+rVV10": {"on_each_member's_sign": {"agree": 2, "disagree": 0}, "on_each_pair's_order": {"agree": 0, "disagree": 0, "too_close_to_tell": 1}, "mean_difference": -0.775, "mean_absolute_difference_as_percent_of_the_mean_size": 86.1, "mean_absolute_difference_in_changes_between_members_as_percent_of_their_mean_size": null}, "rev-vdW-DF2 against r²SCAN+rVV10": {"on_each_member's_sign": {"agree": 2, "disagree": 0}, "on_each_pair's_order": {"agree": 0, "disagree": 0, "too_close_to_tell": 1}, "mean_difference": -0.175, "mean_absolute_difference_as_percent_of_the_mean_size": 19.4, "mean_absolute_difference_in_changes_between_members_as_percent_of_their_mean_size": null}, "HSE06 against r²SCAN+rVV10": {"on_each_member's_sign": {"agree": 2, "disagree": 0}, "on_each_pair's_order": {"agree": 0, "disagree": 0, "too_close_to_tell": 1}, "mean_difference": -0.395, "mean_absolute_difference_as_percent_of_the_mean_size": 43.9, "mean_absolute_difference_in_changes_between_members_as_percent_of_their_mean_size": null}}}]}